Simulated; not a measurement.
{"reaction": "Al(CH3CH(CH3)O)(CH3)2 + Si2H6 → Al(CH3CH(CH3)O)(SiH3)(CH3) + SiH3CH3", "what": "Silylation in the gas: CH3 on Al changes places with SiH3 on the Si of Si2H6.", "abbreviations": {"CH3CH(CH3)O": "isopropoxide"}, "about": "One reaction of two uncharged molecules in the gas. The first is a precursor for atomic layer or chemical vapour deposition, a fragment of one or the product of its earlier exchanges, and the other a co-reactant, etchant, by-product or radical that it may meet. Such reactions run where doses overlap, and are only analogues of those on a surface. The reaction was listed by rule, so the same pair may react faster in another way, and its molecules may never have been made. Each is taken as a monomer, though some, such as BH3 and many of Al's, dimerise. Formulas show which atoms are joined, and no multiple bonds.", "method": {"program": "PySCF 2.15.1, in Gaussian basis sets with density fitting. Elements beyond Kr have scalar-relativistic core potentials, and lighter ones no relativity.", "search": "The learned potential OrbMol-v2 searched each molecule's shapes, conformers and spins. It sought the path from random guesses with the bonds half made, and by drawing the free molecules together, and followed each saddle down on both sides. Isomers of one complex are taken to interconvert freely.", "structures": "The lowest few forms of each molecule and the lowest path's saddles were relaxed in ωB97X-D3(BJ), in def2-TZVP with def2-SVP on C and H. So were that path's intermediates, and the reactants' complex and the deepest one where the potential binds them by over 34 kJ/mol, in one whole spin. That functional also gave the harmonic vibrations (by finite differences), the dipoles, the Mayer bond orders and the Hirshfeld charges, whose free atoms are spherical, spin-restricted Hartree–Fock ones.", "energies": "Single points on those structures in def2-TZVPD, with no counterpoise correction. ωB97M-V is the main method, and each molecule has the spin that is lowest in it. Open shells are unrestricted, and so is a singlet saddle, pair's complex or molecule with a partly filled d shell, where ωB97X-D3(BJ) finds that lower. Those states were tested for stability only in that functional, from which the others start. The d⁰ molecules of Cr, Ru and Os were tested too, unless a doubt says otherwise, but are taken as open shells only where all four functionals prefer that by 8 kJ/mol or more, since exact exchange favours it. Other singlet molecules are restricted and untested. r²SCAN has no exact exchange, and usually puts barriers too low. Spin–orbit coupling is left out, but for the levels of free O, OH and halogen atoms, which are from separate first-order PBE0 runs in our DFT code.", "CCSD(T)": "On restricted Hartree–Fock orbitals with a frozen core, in def2-TZVPP, plus MP2's change on going to def2-QZVPP. It isn't extrapolated to a complete basis. Transition metals' outer s and p shells, and the d shells of Ga to Br and In to I, are correlated in these valence bases with no counterpoise correction, which overbinds their saddles and complexes (by up to 26 kJ/mol, or 39%, in a few tests in MP2).", "thermal_terms": "Ideal gases at 1 bar, of rigid rotors with unscaled harmonic vibrations, each in one conformer. The entropy of modes under about 100 cm⁻¹ is damped by Grimme's formula. All the methods share these terms.", "rates": "Transition-state theory from the free reactants over each saddle, with Eckart's tunnelling. That is in series with their meeting, as hard spheres 5 Å across, and with the products' parting, by detailed balance with such a meeting (or for a single product, with its falling apart at kT/h). They're forward rates, in the limit of high pressure, with any complex in a steady state. An error of 10 kJ/mol changes one eightfold at 300 °C. The shared entropies' error can be tenfold too, and isn't in the spread."}, "known_errors": ["Against measurements on small molecules, ωB97M-V missed three of our five marks. Its reaction enthalpies are off by 7 kJ/mol on average (8%) in 27 cases with no transition metal, which passed, and by 20 (24%) in 14 with one, which missed. Its 16 rates of abstraction are off threefold on average, which passed. Its 12 other rates are off twentyfold, and their changes between like cases by 106%, which missed. The worst are its only two of transition metals: Ti(NMe2)4 with NH3 is ten million times too slow, for no known reason, and Fe(CO)4 with H2, which changes spin, 20,000 times too fast. Its 20 activation energies are off by 7 kJ/mol (42%), which missed. In that order CCSD(T), which lacks that Ti case, is off by 6%, 16%, elevenfold, eightfold and 21%. Four more cases have no calculated rate. Nearly all the rates are of silanes and germanes, and none is of Mo, W, Ru, Rh or Ir, nor of an exchange between centres, a silylation, an addition to an oxo or a transfer of O.", "In 47 random cases with a rate, most of them small, a separate search from other random starts gave one over ten times higher in 1 (2%), by 300,000 times, and over ten times lower in 2.", "DFT refines only the potential's lowest saddle for a stage, unless that fails. "], "molecules": {"Al(CH3CH(CH3)O)(CH3)2": {"spin": "singlet", "reacting_bonds": ["Al–C 1.95 Å, order 1.08"], "charges_e": ["Al +0.61"], "dipole_D": 0.99, "symmetry_number": 1}, "Si2H6": {"spin": "singlet", "reacting_bonds": ["Si–Si 2.33 Å, order 0.95"], "charges_e": ["Si +0.20"], "dipole_D": 0.0, "symmetry_number": 6}, "Al(CH3CH(CH3)O)(SiH3)(CH3)": {"spin": "singlet", "reacting_bonds": ["Al–Si 2.44 Å, order 0.92"], "charges_e": ["Al +0.52"], "dipole_D": 0.62, "symmetry_number": 1}, "SiH3CH3": {"spin": "singlet", "reacting_bonds": ["Si–C 1.87 Å, order 1.10"], "charges_e": ["Si +0.31"], "dipole_D": 0.83, "symmetry_number": 3}}, "reaction_enthalpy_at_298_K_kJ_mol": {"ωB97M-V": 2.7, "PW6B95-D3(BJ)": -0.8, "PBE0-D3(BJ)": -0.2, "r²SCAN-D4": 3.1, "CCSD(T)": 1.7, "range": "3.9 kJ/mol, of values near zero", "signs": "too near zero to tell"}, "of_which_zero_point_kJ_mol": 4.1, "reaction_entropy_at_298_K_J_mol_K": -13.3, "ωB97M-V_reaction_free_energy_at_1_bar_kJ_mol": {"100 °C": 7.6, "200 °C": 8.9, "300 °C": 10.2, "400 °C": 11.5}, "paths": [{"whole_spin": "singlet", "tries": 208, "path": "The lowest found. A lower one may exist.", "stages": [{"imaginary_mode_cm-1": "344i", "enthalpy_over_the_free_reactants_at_298_K_kJ_mol": {"ωB97M-V": 142.2, "PW6B95-D3(BJ)": 124.8, "PBE0-D3(BJ)": 121.0, "r²SCAN-D4": 123.0, "range": "21.2 kJ/mol, 17% of their mean size", "signs": "agree"}, "of_which_zero_point_kJ_mol": 12.2, "entropy_at_298_K_J_mol_K": -207.9, "parting": ["Al–C 2.09 Å, order 0.58", "Si–Si 2.61 Å, order 0.58"], "forming": ["Al–Si 2.51 Å, order 0.45", "Si–C 2.18 Å, order 0.57"], "other_bonds_between_the_two": ["Al–Si 2.59 Å, order 0.34"], "charge_on_the_first_reactants_atoms_e": 0.0, "structure_Å": "Al 0.00 0.00 0.00; C -1.61 0.02 1.33; H -1.90 0.63 0.44; H -1.82 0.68 2.18; H -2.30 -0.83 1.32; C 0.79 1.77 -0.13; H 0.14 2.45 -0.71; H 0.94 2.23 0.87; H 1.77 1.75 -0.63; C -1.42 -1.99 -3.27; H -1.90 -2.78 -2.67; H -2.17 -1.22 -3.48; H -1.09 -2.43 -4.22; C -0.24 -1.39 -2.50; H 0.50 -2.19 -2.32; C 0.44 -0.27 -3.29; H 0.80 -0.64 -4.26; H 1.30 0.13 -2.74; H -0.27 0.55 -3.47; O -0.72 -0.91 -1.26; Si 1.81 -1.60 0.66; H 2.27 -1.24 -0.73; H 1.54 -3.06 0.65; H 2.92 -1.25 1.58; Si 0.04 -0.87 2.43; H 0.97 -2.00 2.82; H -1.10 -1.28 3.30; H 0.69 0.37 2.92"}], "lowest_complexes_found": [{"what": "the products' complex", "enthalpy_over_the_free_reactants_at_298_K_kJ_mol": {"ωB97M-V": -25.0, "PW6B95-D3(BJ)": -30.6, "PBE0-D3(BJ)": -30.5, "r²SCAN-D4": -25.9, "range": "5.6 kJ/mol, 20% of their mean size", "signs": "agree"}, "entropy_at_298_K_J_mol_K": -170.4, "parting": ["Al–C 3.66 Å, order 0.00", "Si–Si 4.49 Å, order 0.00"], "forming": ["Al–Si 2.44 Å, order 0.94", "Si–C 1.86 Å, order 1.14"], "other_bonds_between_the_two": ["Al–Si 3.10 Å, order 0.13", "Al–H 2.01 Å, order 0.19"], "charge_on_the_first_reactants_atoms_e": 0.0}]}], "rates": {"°C": [100, 200, 300, 400], "log10_rate_constant_cm3_per_molecule_and_s": {"ωB97M-V": [-37.1, -32.7, -29.8, -27.7], "PW6B95-D3(BJ)": [-34.7, -30.8, -28.2, -26.4], "PBE0-D3(BJ)": [-34.2, -30.4, -27.9, -26.1], "r²SCAN-D4": [-34.4, -30.6, -28.0, -26.2], "range": [2.9, 2.3, 1.9, 1.6]}, "ωB97M-V_log10_chance_per_collision": [-27.7, -23.3, -20.4, -18.4], "ωB97M-V_limited_at_300_°C_by": "a saddle", "ωB97M-V_tunnelling_factor_at_the_highest_saddle": [1.1, 1.0, 1.0, 1.0]}, "run_times": ["search over shapes, conformers and spins, with the learned potential OrbMol-v2, 4 runs (8 to 20 atoms): 14 to 70 s each on 4 vCPUs (AMD EPYC, Intel Xeon).", "ωB97X-D3(BJ) relaxations and vibrations, and single points in four functionals, in PySCF, 2 runs (20 atoms): 726 to 1,399 s each on 8 vCPUs (AMD EPYC).", "ωB97X-D3(BJ) relaxations and vibrations, and single points in four functionals, in PySCF, 2 runs (8 atoms): 60 to 72 s each on 4 vCPUs (AMD EPYC).", "search for a reaction's path, with the learned potential OrbMol-v2, 2 runs (28 atoms): 1,479 to 1,598 s each on 16 vCPUs (AMD EPYC).", "ωB97X-D3(BJ) saddle search and vibrations, and single points in four functionals, in PySCF (28 atoms): 3,340 s on 16 vCPUs (AMD EPYC).", "ωB97X-D3(BJ) relaxation of a complex, its vibrations, and single points in four functionals, in PySCF (28 atoms): 2,325 s on 16 vCPUs (Intel Xeon).", "CCSD(T) in a triple-zeta basis, and MP2 in that and a quadruple-zeta one, in PySCF, 2 runs (20 atoms): 2,099 to 2,644 s each on 16 vCPUs (Intel Xeon).", "CCSD(T) in a triple-zeta basis, and MP2 in that and a quadruple-zeta one, in PySCF, 2 runs (8 atoms): 39 to 59 s each on 4 vCPUs (AMD EPYC)."]}